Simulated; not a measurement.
{"title": "Diffusion of Os through ε-TaN, as an interstitial", "series": ["Guests in ε-TaN, between the sites", "Os in conducting nitrides, between the sites"], "method": "Plane-wave PAW DFT in our DFT code, in a neutral periodic cell of the ideal crystal, of fixed size, at 0 K, with no zero-point energy or spin–orbit coupling. The learned potential PET-OMat-S 1.0 proposed starting structures, and gives none of the values. r²SCAN relaxed them with quicker settings: a 2×2×2 k-mesh, a smearing of 0.2 eV, coarser grids, larger cores for a host's late metals, and plane waves that fade out around 390 eV. r²SCAN's energies are single points at those structures, on a 5×4×4 mesh (interpolated from a coarser one) with that cutoff at 570 eV and a search for lower electronic and magnetic states, and are extrapolated from a smearing of 0.1 eV to none. PBEsol, RPBE and optB86b-vdW gave single points on the coarse mesh, with spin only where r²SCAN has moments and with those structures stretched to each one's own lattice, and take r²SCAN's correction for the mesh. Tantalum has 13 valence electrons.", "search": "The potential found 18 forms and tried 102 paths between them. r²SCAN then made 23 relaxations, screened the saddles that could matter by single points, and made 14 climbing-image elastic bands, from bent starts. No saddle's vibrations were calculated. The search lets the guest push out a host atom that stays near, but adds no other defect to the ideal crystal. This is diffusion through the perfect lattice, while in a real film grain boundaries are often much faster.", "definitions": "The migration barrier is the highest saddle of the lowest path found on which the guest can travel without end, over the defect's lowest form. The highest saddle over the guest's own element is the solution energy plus the barrier. The guest comes from hexagonal close-packed Os. A relaxation volume is by how much the defect would swell the crystal at a fixed shape (which the bulk modulus also assumes), and directions are on the conventional cell's three axes.", "known_errors": "Interstitials' barriers in compounds haven't been checked against measurements. In tests, a final mesh 1.6 times as dense moved 9 barriers by 0.01 eV on average (0.4% of their size, and 0.03 eV at most), and 21 vacancies' formation energies by 0.03 eV on average (1.4% of their size, and 0.13 eV at most). Cells of twice the size moved 14 barriers by 0.09 eV on average (3.0% of their size, and 0.39 eV at most), and 12 vacancies' formation energies by 0.07 eV on average (2.3% of their size, and 0.29 eV at most). VASP in our DFT code's place moved 7 barriers by 0.01 eV on average (0.3% of their size, and 0.02 eV at most), and 4 vacancies' formation energies by 0.01 eV on average (0.3% of their size, and 0.02 eV at most). The search can miss a lower path or form. Of 53 routes that a test searched again, twice as hard and with other potentials, 4 ended with a saddle or a resting form over 0.1 eV lower, and 2 with one that much higher, by up to 23% of the barrier. ", "host": {"name": "ε-TaN", "structure": "the hexagonal ε phase", "space_group": "P-62m (189)", "r²SCAN lattice constants, Å": [5.201, 5.201, 2.909], "r²SCAN bulk modulus, GPa": 324, "supercell": "270 sites, at least 14.55 Å from their images", "formation energy, eV per atom": {"r²SCAN": -1.35, "PBEsol": -1.34, "RPBE": -0.98, "optB86b-vdW": -1.34}, "r²SCAN mean Bader charges, e": {"Ta": 1.72, "N": -1.72}, "r²SCAN chemical potentials, in eV from the pure elements'": {"Ta-rich": {"Ta": 0.0, "N": -2.7}, "N-rich": {"Ta": -2.7, "N": 0.0}}}, "values": {"migration barrier, eV": {"r²SCAN": 2.89, "PBEsol": 2.41, "RPBE": 2.72, "optB86b-vdW": 2.57}, "solution energy, eV": {"r²SCAN": 8.75, "PBEsol": 8.86, "RPBE": 8.22, "optB86b-vdW": 8.54}, "highest saddle over the guest's own element, eV": {"r²SCAN": 11.64, "PBEsol": 11.28, "RPBE": 10.94, "optB86b-vdW": 11.12}, "directions": "That barrier is for travel along [0 0 1] or any equivalent.", "migration barrier in all three dimensions (an upper bound), eV": {"r²SCAN": 3.65, "PBEsol": 3.43, "RPBE": 3.41, "optB86b-vdW": 3.47}, "agreement": "r²SCAN, PBEsol, RPBE and optB86b-vdW put the migration barrier from 2.41 to 2.89 eV, a spread of 17% of r²SCAN's value."}, "rates": {"about": "Each is log₁₀ of a rate in s⁻¹, as ν exp(−E/kT) with that functional's energy. ν is 3.6 THz, the frequency in a sine-shaped well of the limiting hop's r²SCAN height, length and mass. That leaves out the entropy and the number of equivalent hops, which can add two or more decades, and an error of 0.1 eV is 0.75 decades at 400 °C.", "one interstitial's passages over the highest saddle": {"100 °C": {"r²SCAN": -26.5, "PBEsol": -20.0, "RPBE": -24.2, "optB86b-vdW": -22.2}, "400 °C": {"r²SCAN": -9.1, "PBEsol": -5.5, "RPBE": -7.8, "optB86b-vdW": -6.7}, "800 °C": {"r²SCAN": -1.0, "PBEsol": 1.2, "RPBE": -0.2, "optB86b-vdW": 0.5}}}, "the lowest form, in r²SCAN": {"form": "The guest lies off the sites, 0.94 Å from the nearest. Empty or shared site: N (0.9 Å from the guest). An atom of N (3.1 Å from the guest) lies off the sites, 1.99 Å from an atom of Ta.", "guest's nearest atoms' distances, Å": {"N": [2.24], "Ta": [2.25, 2.36, 2.36, 2.65, 2.87, 2.87]}, "guest's Bader charge, e": -1.36, "guest's Bader volume, Å³": 19.7, "guest's moment, μB": 0.0, "relaxation volume, Å³": 23.2, "atoms around the guest (x y z from it, Å)": "N -0.28 0.48 -2.17; Ta 0.98 -1.71 1.08; Ta 0.95 2.03 -0.74; Ta -2.23 0.18 -0.74; Ta 0.76 -1.32 -2.17; Ta 0.83 1.66 2.19; Ta -1.86 0.10 2.19; N 2.45 1.48 0.79; N -2.51 -1.38 0.79; N -1.14 1.98 2.15; N 2.95 -1.35 0.82; N -0.31 -3.23 0.82; N 0.29 3.32 0.72; N -3.03 1.40 0.72; Ta 3.36 0.20 -0.66; Ta -1.86 -2.81 -0.66"}, "the highest saddle, in r²SCAN": {"on a hop in which": "the guest moves 1.45 Å", "guest's nearest atoms' distances, Å": {"N": [1.95, 2.14, 2.19], "Ta": [2.21, 2.52]}, "guest's Bader charge, e": -0.41, "guest's Bader volume, Å³": 16.6, "guest's moment, μB": 0.0, "relaxation volume, Å³": 20.8, "atoms around the guest (x y z from it, Å)": "N -0.17 1.91 0.38; N 0.01 -2.11 0.39; N -2.15 -0.17 0.41; Ta 1.81 -0.88 0.92; Ta -1.72 1.49 -1.09; Ta -1.60 -1.78 -1.06; Ta 1.05 -0.19 -2.45; Ta -1.61 1.38 1.87; Ta -1.54 -1.72 1.87; N 0.02 1.62 -2.53; N 0.06 -1.99 -2.49; Ta 1.05 2.83 -1.05; N -2.12 -0.19 -2.51"}, "path": {"about": "Energies here are r²SCAN's with the quicker settings, over form A, which is the lowest with the final ones. These hops can be repeated without end, and each round advances the guest by 2.91 Å along [0 0 1] on average.", "forms": {"A": {"energy, eV": 0.0, "form": "The guest lies off the sites, 0.94 Å from the nearest. Empty or shared site: N (0.9 Å from the guest). An atom of N (3.1 Å from the guest) lies off the sites, 1.99 Å from an atom of Ta."}, "B": {"energy, eV": 1.75, "form": "The guest lies off the sites, 1.46 Å from the nearest. Empty or shared site: Ta (1.5 Å from the guest). An atom of Ta (2.2 Å from the guest) lies off the sites, 2.02 Å from an atom of N."}, "C": {"energy, eV": 2.47, "form": "The guest lies off the sites, 1.25 Å from the nearest. Empty or shared site: Ta (1.2 Å from the guest). An atom of Ta (2.2 Å from the guest) lies off the sites, 1.93 Å from an atom of N."}}, "hops": [{"from": "A", "to": "B", "in which": "an atom of N moves 1.83 Å", "top, eV": 2.55}, {"from": "B", "to": "C", "in which": "the guest moves 1.45 Å", "top, eV": 2.82}, {"from": "C", "to": "C", "in which": "an atom of Ta moves 0.58 Å", "top, eV": 2.56}, {"from": "C", "to": "B", "in which": "the guest moves 1.45 Å", "top, eV": 2.82}, {"from": "B", "to": "B", "in which": "the guest moves 0.68 Å, an atom of Ta moves 0.56 Å and an atom of Ta moves 0.56 Å", "top, eV": 1.95}, {"from": "B", "to": "A", "in which": "an atom of N moves 1.83 Å", "top, eV": 2.55}]}, "run_times": ["r²SCAN relaxation of the perfect supercell, in our DFT code (270 atoms): 568 s on 16 vCPUs (AMD EPYC).", "r²SCAN single points at the full cutoff, on the fine mesh with a search for lower electronic states, and on the coarse mesh, in our DFT code, 5 runs (270 to 271 atoms): 78 to 197 s each on one H100.", "single points in PBEsol, RPBE, optB86b-vdW, in our DFT code (270 atoms): 3,895 s on 16 vCPUs (Intel Xeon).", "relaxations of a reference crystal or molecule in each functional, in our DFT code, 8 runs (1 to 6 atoms): 7 to 68 s each on 8 vCPUs (AMD EPYC, Intel Xeon).", "a search for forms and paths with the learned potential PET-OMat-S 1.0, which only proposes structures (271 atoms): 3,484 s on 8 vCPUs (Intel Xeon).", "a stretch of the search for the lowest path, which is many r²SCAN relaxations and elastic bands, in our DFT code (271 atoms): 1,522 s on one H100.", "single points in PBEsol, RPBE, optB86b-vdW, in our DFT code (271 atoms): 119 s on one H100."]}